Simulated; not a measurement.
{"series": "Ordered monolayers: R = phenyl; hydroxylated α-Al₂O₃(0001), with 15.3 bridging OH per nm²; 3.41 molecules per nm²", "what_changes": "the head", "about": "These values are gathered from the members' own records, and the series may have further members that aren't given here. A pair of members is compared in the methods that have both. The methods disagree on it if two put it in opposite orders, each by more than any stated margin, and it's otherwise too close to tell if one is within that margin. Signs are counted likewise. A percentage is null where the mean size is within the margin. Agreement between methods doesn't show that they're right.", "quantities": [{"quantity": "the energy of the equation, per molecule, in eV", "methods_and_checks": ["Plane-wave PAW DFT in VASP 6.6.1, at 0 K with no vibrations. rev-vdW-DF2 relaxed the structures, and r²SCAN+rVV10, optB88-vdW and BEEF-vdW are single points on those. These calculations missed our marks against measured monolayers, as their changes of work function are off by 69 to 87%, mostly too negative, and their energies are unchecked. A second, harder search of 55 random layers found a packing over 0.1 eV lower for 3 of them, by up to 0.3 eV (16%). It moved their changes of work function, which depend strongly on the packing, by about 0.14 eV (12%) on average, and by up to 1.6 eV."], "members": [{"member": "O–H* + R–Si(OH)₃ → O–Si(OH)₂R* + H₂O", "rev-vdW-DF2": -0.48, "r²SCAN+rVV10": -0.53, "optB88-vdW": -0.71, "BEEF-vdW": 0.09}, {"member": "O–H* + R–SiMe₂(NMe₂) → O–SiMe₂R* + HNMe₂", "note": "This layer is overcrowded: in rev-vdW-DF2 that of 2.04 per nm², at -0.69 eV a molecule, is lower even per area. One of the face's O has moved by 0.9 Å under the layer, and the values include that change of the face.", "rev-vdW-DF2": 0.75, "r²SCAN+rVV10": 0.72, "optB88-vdW": 0.52, "BEEF-vdW": 1.32}], "agreement": {"margin": 0.1, "all methods": {"on_each_member's_sign": {"agree": 1, "disagree": 0, "too_close_to_tell": 1}, "on_each_pair's_order": {"agree": 1, "disagree": 0}}, "r²SCAN+rVV10 against rev-vdW-DF2": {"on_each_member's_sign": {"agree": 2, "disagree": 0}, "on_each_pair's_order": {"agree": 1, "disagree": 0}, "mean_difference": -0.04, "mean_absolute_difference_as_percent_of_the_mean_size": 6.5, "mean_absolute_difference_in_changes_between_members_as_percent_of_their_mean_size": 1.6}, "optB88-vdW against rev-vdW-DF2": {"on_each_member's_sign": {"agree": 2, "disagree": 0}, "on_each_pair's_order": {"agree": 1, "disagree": 0}, "mean_difference": -0.23, "mean_absolute_difference_as_percent_of_the_mean_size": 37.4, "mean_absolute_difference_in_changes_between_members_as_percent_of_their_mean_size": 0.0}, "BEEF-vdW against rev-vdW-DF2": {"on_each_member's_sign": {"agree": 1, "disagree": 0, "too_close_to_tell": 1}, "on_each_pair's_order": {"agree": 1, "disagree": 0}, "mean_difference": 0.57, "mean_absolute_difference_as_percent_of_the_mean_size": 92.7, "mean_absolute_difference_in_changes_between_members_as_percent_of_their_mean_size": 0.0}}}, {"quantity": "the change of work function, in eV", "methods_and_checks": ["Plane-wave PAW DFT in VASP 6.6.1, at 0 K with no vibrations. rev-vdW-DF2 relaxed the structures, and r²SCAN+rVV10, optB88-vdW and BEEF-vdW are single points on those. These calculations missed our marks against measured monolayers, as their changes of work function are off by 69 to 87%, mostly too negative, and their energies are unchecked. A second, harder search of 55 random layers found a packing over 0.1 eV lower for 3 of them, by up to 0.3 eV (16%). It moved their changes of work function, which depend strongly on the packing, by about 0.14 eV (12%) on average, and by up to 1.6 eV."], "members": [{"member": "O–H* + R–Si(OH)₃ → O–Si(OH)₂R* + H₂O", "rev-vdW-DF2": 0.31, "r²SCAN+rVV10": 0.35, "optB88-vdW": 0.31, "BEEF-vdW": 0.34}, {"member": "O–H* + R–SiMe₂(NMe₂) → O–SiMe₂R* + HNMe₂", "note": "This layer is overcrowded: in rev-vdW-DF2 that of 2.04 per nm², at -0.69 eV a molecule, is lower even per area. One of the face's O has moved by 0.9 Å under the layer, and the values include that change of the face.", "rev-vdW-DF2": 1.03, "r²SCAN+rVV10": 1.11, "optB88-vdW": 1.05, "BEEF-vdW": 1.09}], "agreement": {"margin": 0.3, "all methods": {"on_each_member's_sign": {"agree": 2, "disagree": 0}, "on_each_pair's_order": {"agree": 1, "disagree": 0}}, "r²SCAN+rVV10 against rev-vdW-DF2": {"on_each_member's_sign": {"agree": 2, "disagree": 0}, "on_each_pair's_order": {"agree": 1, "disagree": 0}, "mean_difference": 0.06, "mean_absolute_difference_as_percent_of_the_mean_size": 9.0, "mean_absolute_difference_in_changes_between_members_as_percent_of_their_mean_size": 5.6}, "optB88-vdW against rev-vdW-DF2": {"on_each_member's_sign": {"agree": 2, "disagree": 0}, "on_each_pair's_order": {"agree": 1, "disagree": 0}, "mean_difference": 0.01, "mean_absolute_difference_as_percent_of_the_mean_size": 1.5, "mean_absolute_difference_in_changes_between_members_as_percent_of_their_mean_size": 2.8}, "BEEF-vdW against rev-vdW-DF2": {"on_each_member's_sign": {"agree": 2, "disagree": 0}, "on_each_pair's_order": {"agree": 1, "disagree": 0}, "mean_difference": 0.045, "mean_absolute_difference_as_percent_of_the_mean_size": 6.7, "mean_absolute_difference_in_changes_between_members_as_percent_of_their_mean_size": 4.2}}}]}